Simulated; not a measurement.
{"formula": "Sc2TiIr3", "space_group": "P4/mmm", "property": "orbital make-up of the electronic states", "method": {"name": "r²SCAN, with Löwdin's projections of the states", "program": "our DFT code", "known_error": "In our tests on 61 crystals, our DFT code and VASP agreed within 0.05 eV on a centre and 1 point on a share nine times in ten, but another choice of orbitals often changes a share by 10 to 60% of itself, and typically moves a centre by 0.1 eV, or by 0.3 for an early metal's d and 0.7 for a metal's p."}, "notes": ["Our DFT code projects the states on free atoms' orbitals, made orthogonal by Löwdin's method, and our own script averages over energy, so counts and shares are approximate.", "A shell's centre is the mean energy of the middle 80% of its filled states, over all its element's atoms, and its marks are the means around their 10% and 90% points. Its count includes its share of the bonds, so a formally empty shell has one too.", "Energies are from the Fermi level, and states are counted down to −12 eV, or −17 for Sc 3d and Ti 3d. A shell may have gaps between its marks, so its centre is a mean and needn't be a level. Weight in a distant band can pull a mark far out, and the centre too.", "Densities of states are of both spins, and are converged to about 5%, except beside narrow peaks and in dips. Those at the Fermi level are averaged over about 0.1 eV, so beside a steep edge they take in its tail.", "The rest of the states lies in shells that aren't named, such as most elements' outer s, or in no orbital, as between the atoms. Most metals' empty p shells aren't projected on, so their neighbours' counts and shares take in part of that weight.", "The d shell of Sc is wide enough to take in part of the neighbours' states, so its weight in the filled states and at the Fermi level can be too high.", "These states are calculated without spin–orbit coupling, which would split Ir 5d."], "structure": {"cell": {"a": 3.071, "c": 10.235}, "sites": [["Sc", "2g", 0, 0, 0.3328], ["Ti", "1a", 0, 0, 0], ["Ir", "1d", 0.5, 0.5, 0.5], ["Ir", "2h", 0.5, 0.5, 0.1502]], "relaxed_in": "r²SCAN", "starting_structure": "a guess, made by putting other elements into another crystal's structure, and relaxing or resizing it with learned potentials"}, "values": {"filled_shells": {"Sc 3d": {"electrons_per_atom": 1.9, "centre_eV": -2.97, "lower_mark_eV": -5.0, "upper_mark_eV": -0.9}, "Ti 3d": {"electrons_per_atom": 2.8, "centre_eV": -3.44, "lower_mark_eV": -5.5, "upper_mark_eV": -1.0}, "Ir 5d": {"electrons_per_atom": 8.0, "centre_eV": -3.35, "lower_mark_eV": -5.0, "upper_mark_eV": -1.8}}, "states_at_the_fermi_level_per_eV_per_atom": 0.42, "mean_states_per_eV_per_atom_in_ranges_from_the_fermi_level": {"−1.5 to 0 eV": 0.38, "−0.3 to 0 eV": 0.35, "0 to 0.3 eV": 0.58, "0 to 1.5 eV": 1.0}, "shares_at_the_fermi_level_percent": {"Ir 5d": 33, "Ti 3d": 29, "Sc 3d": 19, "the rest": 19}, "states_at_the_fermi_level_per_eV_per_atom_of_its_element": {"Sc 3d": 0.24, "Ti 3d": 0.73, "Ir 5d": 0.28}}, "ground_state": {"method": "r²SCAN", "program": "our DFT code", "energy_above_hull_meV_per_atom": 17, "magnetic_order": "none"}, "notes_on_the_results": {"notes": ["Within 1.5 eV of the Fermi level the density of states, per eV and atom and averaged over about 0.1 eV, is highest (1.48) at the upper end of that range. Within 1.5 eV of the Fermi level it is lowest (0.20) at −0.85 eV."]}, "run_times": {"this_property": ["Our DFT code, r²SCAN single point with density of states (6 atoms, 576 k-points, 3,087-point k-mesh for the density of states): 34 s on 4 vCPUs (AMD EPYC)."]}}